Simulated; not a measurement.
{"formula": "Ba2AgAlS4", "space_group": "P2_1/c", "property": "Bader charges", "method": {"name": "r²SCAN+rVV10, with Bader's analysis of the density", "program": "our DFT code", "known_error": "In our tests on over 100 crystals, our DFT code's and VASP's mean charges of an element differed by 0.01 e in the median, and by about 0.3 e at most, in perchlorates, where our DFT code's match a calculation with all the electrons."}, "notes": ["Sites are numbered by element in the order of the structure's list, and are given only where an element's atoms differ by 0.05 e or more.", "A Bader charge is not an oxidation state: in a salt it's usually smaller, and in an alloy it also counts how the atoms share the space.", "Our own script averages the atoms' charges, and gives any maximum of the density on a bond between two like atoms of a non-metal or metalloid to those atoms.", "The remaining notes are on the crystal's structure and ground state.", "r²SCAN+rVV10 puts Cu's and Ag's filled d levels too high, so such a compound's gap is typically 0.6 to 1.1 eV too narrow, and can close."], "structure": {"cell": {"a": 8.248, "b": 7.039, "c": 14.563, "beta": 106.54}, "sites": [["Ag", "4e", 0.1877, 0.2322, 0.1246], ["Ba", "4e", 0.0612, 0.2186, 0.3765], ["Ba", "4e", 0.4422, 0.715, 0.1363], ["Al", "4e", 0.3048, 0.7357, 0.3645], ["S", "4e", 0.1247, 0.7432, 0.9569], ["S", "4e", 0.2444, 0.5304, 0.755], ["S", "4e", 0.2525, 0.018, 0.7686], ["S", "4e", 0.4216, 0.2423, 0.5467]], "relaxed_in": "r²SCAN+rVV10", "starting_structure": "a guess, made by putting other elements into another crystal's structure, and relaxing or resizing it with learned potentials"}, "values": {"mean_charges_e": {"Ag": 0.37, "Ba": 1.5, "Al": 2.34, "S": -1.42}, "charges_of_unlike_sites_e": {"S1": -1.39, "S2": -1.45, "S3": -1.46, "S4": -1.39}, "mean_basin_volumes_Å3": {"Ag": 21.5, "Ba": 26.2, "Al": 5.2, "S": 30.9}}, "ground_state": {"method": "r²SCAN+rVV10", "program": "our DFT code", "energy_above_hull_meV_per_atom": 0, "magnetic_order": "none"}, "run_times": {"this_property": ["Our DFT code, r²SCAN+rVV10 single point with Bader charges (32 atoms, 48 k-points): 35 s on 16 vCPUs (AMD EPYC)."]}}